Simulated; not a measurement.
{"formula": "Al2Po3", "space_group": "Imm2", "property": "band gap", "method": {"name": "HSE06, without phonons or spin–orbit coupling, but for the values that name the coupling", "program": "dft", "known_error": "We have no test against measurement on compounds of Po or At, and in our tests on 56 of Tl, Pb or Bi, HSE06 without spin–orbit coupling missed the measured gap by 0.5 eV on average, and was usually too wide."}, "notes": ["The change that spin–orbit coupling makes to the gap is from HSE06 made self-consistent with it.", "The gap with the coupling is the one to compare with measurement.", "In our tests on 16 gaps under 4 eV, HSE06 with the coupling was 0.2 eV narrower than measured on average, and it can be 1 eV narrower in an ionic crystal.", "Coordinates of k are in the reciprocal axes of the conventional cell.", "The remaining notes are on the crystal's structure and ground state.", "Nearly all the compounds of Po from which the hull is built are copies of like elements' compounds, so a missing competing phase is likelier than usual.", "The ground state's two gaps alone don't show whether spin–orbit coupling has inverted the bands."], "caution": "Some of these results are doubtful; see the notes after them.", "values": {"band_gap_eV": 0.6, "gap_type": "indirect", "valence_top_at": "zone-boundary point k = (0, 1, 0)", "conduction_bottom_at": "Γ", "least_direct_gap_eV": 0.73, "least_direct_gap_at": "Γ", "band_gap_with_spin_orbit_eV": 0.27, "gap_type_with_spin_orbit": "direct, or nearly so", "least_direct_gap_with_spin_orbit_eV": 0.27}, "structure": {"cell": {"a": 4.293, "b": 12.948, "c": 6.23}, "sites": [["Al", "4d", 0, 0.1613, 0], ["Po", "2a", 0, 0, 0.2631], ["Po", "4d", 0, 0.3463, 0.2176]], "relaxed_in": "r²SCAN+rVV10", "starting_structure": "a guess, made by putting other elements into another crystal's structure, with its cell estimated from like compounds, by learned potentials and a fit to DFT's volumes"}, "ground_state": {"method": "r²SCAN+rVV10", "program": "dft", "energy_above_hull_meV_per_atom": 19, "band_gap_eV": 0.39, "band_gap_with_spin_orbit_eV": 0.16, "magnetic_order": "none"}, "notes_on_the_results": {"notes": ["In so narrow a gap the coupling may have inverted the bands, which this calculation doesn't check.", "The remaining notes are on the crystal's structure and ground state.", "The crystal lies 19 meV per atom above another structure of this formula, one built by analogy with a form of Al₂Te₃, in space group P2_1/c."]}, "run_times": {"this_property": ["HSE06 single point with band energies, 2 runs (5 atoms): 15 s (72 k-points, bands at 3 k-points) and 47 s (135 k-points, bands at 5 k-points) on 16 vCPUs.", "HSE06+SOC single point with band energies, 4 runs (5 atoms, 72 k-points): from 5.2 min (bands at 7 k-points) to 9.5 min (bands at 6 k-points) on 16 vCPUs, summing to 30 min.", "Together these used 8.3 vCPU-hours."]}}